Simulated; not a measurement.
{"series": "Ordered monolayers: R = 1H,1H,2H,2H-perfluorohexyl; R–COOH → RCOO* + H*", "what_changes": "the face", "about": "These values are gathered from the members' own records, and the series may have further members that aren't given here. A pair of members is compared in the methods that have both. The methods disagree on it if two put it in opposite orders, each by more than any stated margin, and it's otherwise too close to tell if one is within that margin. Signs are counted likewise. A percentage is null where the mean size is within the margin. Agreement between methods doesn't show that they're right.", "quantities": [{"quantity": "the energy of the equation, per molecule, in eV", "methods_and_checks": ["Plane-wave PAW DFT in VASP 6.6.1, at 0 K with no vibrations. rev-vdW-DF2 relaxed the structures, and r²SCAN+rVV10, optB88-vdW and BEEF-vdW are single points on those. Each member's value is that of its density nearest to close packing, of up to three, leaving out any so crowded that a sparser layer is over 0.1 eV lower per molecule and lower even per area, and if possible any with an unbound molecule. Its note gives that density, which also moves its values. These calculations missed our marks against measured monolayers, as their changes of work function are off by 69 to 87%, mostly too negative, and their energies are unchecked. A second, harder search of 55 random layers found a packing over 0.1 eV lower for 3 of them, by up to 0.3 eV (16%). It moved their changes of work function, which depend strongly on the packing, by about 0.14 eV (12%) on average, and by up to 1.6 eV."], "members": [{"member": "bare AlN(10-10)", "note": "At 3.24 molecules per nm².", "rev-vdW-DF2": -5.04, "r²SCAN+rVV10": -5.44, "optB88-vdW": -5.45, "BEEF-vdW": -4.9}, {"member": "bare Cu₂O(111)", "note": "At 3.23 molecules per nm². Protons moved as it relaxed. In each cell the molecules have given none to the face, where by the equation they give 1. The values are of the relaxed structure. One of the face's Cu has moved by 1.7 Å under the layer, and the values include that change of the face.", "rev-vdW-DF2": -1.91, "r²SCAN+rVV10": -2.12, "optB88-vdW": -2.24, "BEEF-vdW": -1.78}, {"member": "bare GaN(10-10)", "note": "At 3.04 molecules per nm².", "rev-vdW-DF2": -3.93, "r²SCAN+rVV10": -4.35, "optB88-vdW": -4.34, "BEEF-vdW": -3.77}, {"member": "bare anatase TiO₂(101)", "note": "At 3.45 molecules per nm².", "rev-vdW-DF2": -1.64, "r²SCAN+rVV10": -1.92, "optB88-vdW": -2.02, "BEEF-vdW": -1.36}, {"member": "bare monoclinic HfO₂(-111)", "note": "At 3.44 molecules per nm².", "rev-vdW-DF2": -2.65, "r²SCAN+rVV10": -3.04, "optB88-vdW": -3.03, "BEEF-vdW": -2.33}, {"member": "bare monoclinic HfO₂(001)", "note": "At 3.79 molecules per nm². One of the face's O has moved by 0.8 Å under the layer, and the values include that change of the face.", "rev-vdW-DF2": -2.73, "r²SCAN+rVV10": -3.11, "optB88-vdW": -3.14, "BEEF-vdW": -2.24}, {"member": "bare monoclinic WO₃(001)", "note": "At 3.69 molecules per nm². Protons moved as it relaxed. In each cell the molecules have given none to the face, where by the equation they give 2. The values are of the relaxed structure.", "rev-vdW-DF2": -1.76, "r²SCAN+rVV10": -1.95, "optB88-vdW": -2.16, "BEEF-vdW": -1.41}, {"member": "bare monoclinic ZrO₂(-111)", "note": "At 3.38 molecules per nm².", "rev-vdW-DF2": -2.51, "r²SCAN+rVV10": -2.85, "optB88-vdW": -2.89, "BEEF-vdW": -2.24}, {"member": "bare rutile SnO₂(110)", "note": "At 3.11 molecules per nm².", "rev-vdW-DF2": -2.69, "r²SCAN+rVV10": -3.15, "optB88-vdW": -3.07, "BEEF-vdW": -2.43}, {"member": "bare rutile TiO₂(110)", "note": "At 3.49 molecules per nm². Protons moved as it relaxed. In each cell the molecules have given 1 to the face, where by the equation they give 2. The values are of the relaxed structure.", "rev-vdW-DF2": -1.97, "r²SCAN+rVV10": -2.21, "optB88-vdW": -2.33, "BEEF-vdW": -1.64}, {"member": "bare wurtzite ZnO(10-10)", "note": "At 2.98 molecules per nm².", "rev-vdW-DF2": -2.81, "r²SCAN+rVV10": -3.14, "optB88-vdW": -3.22, "BEEF-vdW": -2.74}, {"member": "bare α-Al₂O₃(0001)", "note": "At 3.41 molecules per nm².", "rev-vdW-DF2": -2.74, "r²SCAN+rVV10": -2.95, "optB88-vdW": -3.16, "BEEF-vdW": -2.67}], "agreement": {"margin": 0.1, "all methods": {"on_each_member's_sign": {"agree": 12, "disagree": 0}, "on_each_pair's_order": {"agree": 50, "disagree": 2, "too_close_to_tell": 14}}, "r²SCAN+rVV10 against rev-vdW-DF2": {"on_each_member's_sign": {"agree": 12, "disagree": 0}, "on_each_pair's_order": {"agree": 53, "disagree": 0, "too_close_to_tell": 13}, "mean_difference": -0.321, "mean_absolute_difference_as_percent_of_the_mean_size": 11.9, "mean_absolute_difference_in_changes_between_members_as_percent_of_their_mean_size": 10.7}, "optB88-vdW against rev-vdW-DF2": {"on_each_member's_sign": {"agree": 12, "disagree": 0}, "on_each_pair's_order": {"agree": 56, "disagree": 0, "too_close_to_tell": 10}, "mean_difference": -0.389, "mean_absolute_difference_as_percent_of_the_mean_size": 14.4, "mean_absolute_difference_in_changes_between_members_as_percent_of_their_mean_size": 2.8}, "BEEF-vdW against rev-vdW-DF2": {"on_each_member's_sign": {"agree": 12, "disagree": 0}, "on_each_pair's_order": {"agree": 54, "disagree": 0, "too_close_to_tell": 12}, "mean_difference": 0.239, "mean_absolute_difference_as_percent_of_the_mean_size": 8.9, "mean_absolute_difference_in_changes_between_members_as_percent_of_their_mean_size": 14.5}}}, {"quantity": "the change of work function, in eV", "methods_and_checks": ["Plane-wave PAW DFT in VASP 6.6.1, at 0 K with no vibrations. rev-vdW-DF2 relaxed the structures, and r²SCAN+rVV10, optB88-vdW and BEEF-vdW are single points on those. Each member's value is that of its density nearest to close packing, of up to three, leaving out any so crowded that a sparser layer is over 0.1 eV lower per molecule and lower even per area, and if possible any with an unbound molecule. Its note gives that density, which also moves its values. These calculations missed our marks against measured monolayers, as their changes of work function are off by 69 to 87%, mostly too negative, and their energies are unchecked. A second, harder search of 55 random layers found a packing over 0.1 eV lower for 3 of them, by up to 0.3 eV (16%). It moved their changes of work function, which depend strongly on the packing, by about 0.14 eV (12%) on average, and by up to 1.6 eV."], "members": [{"member": "bare AlN(10-10)", "note": "At 3.24 molecules per nm².", "rev-vdW-DF2": -0.05, "r²SCAN+rVV10": -0.04, "optB88-vdW": -0.04, "BEEF-vdW": 0.05}, {"member": "bare Cu₂O(111)", "note": "At 3.23 molecules per nm². Protons moved as it relaxed. In each cell the molecules have given none to the face, where by the equation they give 1. The values are of the relaxed structure. One of the face's Cu has moved by 1.7 Å under the layer, and the values include that change of the face.", "rev-vdW-DF2": 0.36, "r²SCAN+rVV10": 0.33, "optB88-vdW": 0.37, "BEEF-vdW": 0.47}, {"member": "bare GaN(10-10)", "note": "At 3.04 molecules per nm².", "rev-vdW-DF2": 0.05, "r²SCAN+rVV10": 0.08, "optB88-vdW": 0.06, "BEEF-vdW": 0.15}, {"member": "bare anatase TiO₂(101)", "note": "At 3.45 molecules per nm².", "rev-vdW-DF2": 0.6, "r²SCAN+rVV10": 0.64, "optB88-vdW": 0.62, "BEEF-vdW": 0.72}, {"member": "bare monoclinic HfO₂(-111)", "note": "At 3.44 molecules per nm².", "rev-vdW-DF2": -0.76, "r²SCAN+rVV10": -0.75, "optB88-vdW": -0.75, "BEEF-vdW": -0.64}, {"member": "bare monoclinic HfO₂(001)", "note": "At 3.79 molecules per nm². One of the face's O has moved by 0.8 Å under the layer, and the values include that change of the face.", "rev-vdW-DF2": -0.36, "r²SCAN+rVV10": -0.39, "optB88-vdW": -0.35, "BEEF-vdW": -0.29}, {"member": "bare monoclinic WO₃(001)", "note": "At 3.69 molecules per nm². Protons moved as it relaxed. In each cell the molecules have given none to the face, where by the equation they give 2. The values are of the relaxed structure.", "rev-vdW-DF2": -0.65, "r²SCAN+rVV10": -0.67, "optB88-vdW": -0.65, "BEEF-vdW": -0.62}, {"member": "bare monoclinic ZrO₂(-111)", "note": "At 3.38 molecules per nm².", "rev-vdW-DF2": 0.15, "r²SCAN+rVV10": 0.18, "optB88-vdW": 0.17, "BEEF-vdW": 0.27}, {"member": "bare rutile SnO₂(110)", "note": "At 3.11 molecules per nm².", "rev-vdW-DF2": -0.17, "r²SCAN+rVV10": -0.2, "optB88-vdW": -0.15, "BEEF-vdW": -0.08}, {"member": "bare rutile TiO₂(110)", "note": "At 3.49 molecules per nm². Protons moved as it relaxed. In each cell the molecules have given 1 to the face, where by the equation they give 2. The values are of the relaxed structure.", "rev-vdW-DF2": 0.2, "r²SCAN+rVV10": 0.16, "optB88-vdW": 0.21, "BEEF-vdW": 0.29}, {"member": "bare wurtzite ZnO(10-10)", "note": "At 2.98 molecules per nm².", "rev-vdW-DF2": 0.44, "r²SCAN+rVV10": 0.51, "optB88-vdW": 0.45, "BEEF-vdW": 0.55}, {"member": "bare α-Al₂O₃(0001)", "note": "At 3.41 molecules per nm².", "rev-vdW-DF2": 0.9, "r²SCAN+rVV10": 0.94, "optB88-vdW": 0.91, "BEEF-vdW": 0.98}], "agreement": {"margin": 0.3, "all methods": {"on_each_member's_sign": {"agree": 6, "disagree": 0, "too_close_to_tell": 6}, "on_each_pair's_order": {"agree": 46, "disagree": 0, "too_close_to_tell": 20}}, "r²SCAN+rVV10 against rev-vdW-DF2": {"on_each_member's_sign": {"agree": 7, "disagree": 0, "too_close_to_tell": 5}, "on_each_pair's_order": {"agree": 46, "disagree": 0, "too_close_to_tell": 20}, "mean_difference": 0.00667, "mean_absolute_difference_as_percent_of_the_mean_size": 8.1, "mean_absolute_difference_in_changes_between_members_as_percent_of_their_mean_size": 7.2}, "optB88-vdW against rev-vdW-DF2": {"on_each_member's_sign": {"agree": 7, "disagree": 0, "too_close_to_tell": 5}, "on_each_pair's_order": {"agree": 47, "disagree": 0, "too_close_to_tell": 19}, "mean_difference": 0.0117, "mean_absolute_difference_as_percent_of_the_mean_size": 3.0, "mean_absolute_difference_in_changes_between_members_as_percent_of_their_mean_size": 1.0}, "BEEF-vdW against rev-vdW-DF2": {"on_each_member's_sign": {"agree": 6, "disagree": 0, "too_close_to_tell": 6}, "on_each_pair's_order": {"agree": 47, "disagree": 0, "too_close_to_tell": 19}, "mean_difference": 0.095, "mean_absolute_difference_as_percent_of_the_mean_size": 24.3, "mean_absolute_difference_in_changes_between_members_as_percent_of_their_mean_size": 4.9}}}]}